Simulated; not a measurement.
{"formula": "FrK2Ag3Sb2", "space_group": "R-3m", "property": "orbital make-up of the electronic states", "method": {"name": "r²SCAN+rVV10, with Löwdin's projections of the states", "program": "our DFT code", "known_error": "In our tests on 61 crystals, our DFT code and VASP agreed within 0.05 eV on a centre and 1 point on a share nine times in ten, but another choice of orbitals often changes a share by 10 to 60% of itself, and typically moves a centre by 0.1 eV, or by 0.3 for an early metal's d and 0.7 for a metal's p."}, "notes": ["Our DFT code projects the states on free atoms' orbitals, made orthogonal by Löwdin's method, and our own script averages over energy, so counts and shares are approximate.", "A shell's centre is the mean energy of the middle 80% of its filled states, over all its element's atoms, and its marks are the means around their 10% and 90% points. Its count includes its share of the bonds, so a formally empty shell has one too.", "Energies are from the valence-band top, and states are counted down to −12 eV, or −17 for K 3p, Sb 5s and Sb 5p. A shell may have gaps between its marks, so its centre is a mean and needn't be a level. Weight in a distant band can pull a mark far out, and the centre too.", "The shares of the highest filled and the lowest empty state are means over any states that are degenerate with them. Those within 0.3 eV can differ, since a flatter band nearby can outweigh that state.", "These states are calculated without spin–orbit coupling, which would split Sb 5p.", "The remaining notes are on the crystal's structure and ground state.", "Nearly all the compounds of Fr from which the hull is built are copies of like elements' compounds, so a missing competing phase is likelier than usual.", "The gap in r²SCAN+rVV10 is typically 20 to 30% too narrow, by our tests.", "With spin–orbit coupling a gap in r²SCAN+rVV10 is usually too narrow, so it needn't be nearer the real one than the gap without."], "caution": "Some of these results are doubtful; see the notes after them.", "structure": {"cell": {"a": 6.236, "c": 22.979}, "sites": [["Fr", "3a", 0, 0, 0], ["K", "6c", 0, 0, 0.4138], ["Ag", "9d", 0.5, 0, 0.5], ["Sb", "6c", 0, 0, 0.2546]], "relaxed_in": "r²SCAN+rVV10", "starting_structure": "a guess, made by putting other elements into another crystal's structure, with its cell estimated from like compounds, by learned potentials and a fit to DFT's volumes"}, "values": {"filled_shells": {"K 3p": {"electrons_per_atom": 6.0, "centre_eV": -14.41, "lower_mark_eV": -14.5, "upper_mark_eV": -14.4}, "Ag 4d": {"electrons_per_atom": 9.9, "centre_eV": -3.92, "lower_mark_eV": -4.6, "upper_mark_eV": -3.2}, "Sb 5s": {"electrons_per_atom": 1.7, "centre_eV": -8.3, "lower_mark_eV": -9.1, "upper_mark_eV": -4.2}, "Sb 5p": {"electrons_per_atom": 4.4, "centre_eV": -1.14, "lower_mark_eV": -3.9, "upper_mark_eV": -0.2}}, "shares_within_0.3_eV_of_the_valence_band_top_percent": {"Sb 5p": 78, "Ag 4d": 10, "the rest": 12}, "shares_within_0.3_eV_of_the_conduction_band_bottom_percent": {"Sb 5p": 8, "Sb 5s": 2, "Ag 4d": 1, "the rest": 89}, "shares_of_the_highest_filled_state_percent": {"Sb 5p": 56, "Ag 4d": 20, "the rest": 24}, "shares_of_the_lowest_empty_state_percent": {"Sb 5p": 9, "Sb 5s": 4, "the rest": 87}}, "ground_state": {"method": "r²SCAN+rVV10", "program": "our DFT code", "energy_above_hull_meV_per_atom": 0, "magnetic_order": "none"}, "notes_on_the_results": {"notes": ["The highest energy at which K 3p holds most of the states is −14.34 eV, and the next band begins 5.05 eV above that.", "The rest of the states lies in shells that aren't named, such as most elements' outer s, or in no orbital, as between the atoms. At the conduction-band bottom it is so large that the named shells are a poor description. Most metals' empty p shells aren't projected on, so their neighbours' counts and shares take in part of that weight."]}, "run_times": {"this_property": ["Our DFT code, r²SCAN+rVV10 single point with density of states (8 atoms, 5×5×5 k-mesh, 11×11×11 k-mesh for the density of states): 14 s on 16 vCPUs (AMD EPYC)."]}}